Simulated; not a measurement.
{"series": "The ideal strength of AlB2-type crystals in shear on (0 0 0 1) along [1 -1 0 0]", "what_changes": "the crystal", "about": "These values are gathered from the members' own records, and the series may have further members that aren't given here. A pair of members is compared in the methods that have both. The methods disagree on it if two put it in opposite orders, each by more than any stated margin, and it's otherwise too close to tell if one is within that margin. Signs are counted likewise. A percentage is null where the mean size is within the margin. Agreement between methods doesn't show that they're right.", "quantities": [{"quantity": "the peak stress, in GPa", "methods_and_checks": ["The ideal strength is the first peak of the true stress against the engineering strain, along a path that keeps the cell's periodicity and the symmetry that the load leaves. It is an upper bound for a crystal with no defects, and real ones usually fail far below it. Each functional followed its own path in VASP 6.6.1 (a patched build). On the cases calculated so far, the main method missed its check against published measurements, most of them taken from abstracts or at second hand: a crystal's lowest limit in shear differed from the stress at an indenter's first pop-in by 38% (1.9 GPa) at the median of 22 crystals, and was the higher in 12, and the order was right in 83% of the pairs whose measurements differ by over 30%."], "members": [{"member": "AlB2-type TiB2", "r2SCAN": 46.4, "PBEsol": 48.4, "RPBE": 42.6}, {"member": "AlB2-type ZrB2", "note": "In r²SCAN the path becomes unstable at about 23.2% strain and 41.1 GPa, which is 97% of its highest stress, by a soft phonon at Γ. Beyond that the crystal would leave this path. It may fail there, or turn into a less symmetric form that carries more, which wasn't followed.", "r2SCAN": 42.3, "PBEsol": 43.9, "RPBE": 39.2}, {"member": "AlB2-type HfB2", "note": "In r²SCAN the path becomes unstable at about 24.1% strain and 43.4 GPa, which is 99% of its highest stress, by a soft phonon at Γ. Beyond that the crystal would leave this path. It may fail there, or turn into a less symmetric form that carries more, which wasn't followed.", "r2SCAN": 44.0, "PBEsol": 44.8, "RPBE": 39.8}], "agreement": {"margin": 0.2, "all methods": {"on_each_member's_sign": {"agree": 3, "disagree": 0}, "on_each_pair's_order": {"agree": 3, "disagree": 0}}, "PBEsol against r2SCAN": {"on_each_member's_sign": {"agree": 3, "disagree": 0}, "on_each_pair's_order": {"agree": 3, "disagree": 0}, "mean_difference": 1.47, "mean_absolute_difference_as_percent_of_the_mean_size": 3.3, "mean_absolute_difference_in_changes_between_members_as_percent_of_their_mean_size": 29.3}, "RPBE against r2SCAN": {"on_each_member's_sign": {"agree": 3, "disagree": 0}, "on_each_pair's_order": {"agree": 3, "disagree": 0}, "mean_difference": -3.7, "mean_absolute_difference_as_percent_of_the_mean_size": 8.4, "mean_absolute_difference_in_changes_between_members_as_percent_of_their_mean_size": 26.8}}}, {"quantity": "the strain at the peak, in per cent", "methods_and_checks": ["The ideal strength is the first peak of the true stress against the engineering strain, along a path that keeps the cell's periodicity and the symmetry that the load leaves. It is an upper bound for a crystal with no defects, and real ones usually fail far below it. Each functional followed its own path in VASP 6.6.1 (a patched build). On the cases calculated so far, the main method missed its check against published measurements, most of them taken from abstracts or at second hand: a crystal's lowest limit in shear differed from the stress at an indenter's first pop-in by 38% (1.9 GPa) at the median of 22 crystals, and was the higher in 12, and the order was right in 83% of the pairs whose measurements differ by over 30%."], "members": [{"member": "AlB2-type TiB2", "r2SCAN": 31.5, "PBEsol": 28.0, "RPBE": 28.0}, {"member": "AlB2-type ZrB2", "note": "In r²SCAN the path becomes unstable at about 23.2% strain and 41.1 GPa, which is 97% of its highest stress, by a soft phonon at Γ. Beyond that the crystal would leave this path. It may fail there, or turn into a less symmetric form that carries more, which wasn't followed.", "r2SCAN": 28.0, "PBEsol": 28.0, "RPBE": 28.0}, {"member": "AlB2-type HfB2", "note": "In r²SCAN the path becomes unstable at about 24.1% strain and 43.4 GPa, which is 99% of its highest stress, by a soft phonon at Γ. Beyond that the crystal would leave this path. It may fail there, or turn into a less symmetric form that carries more, which wasn't followed.", "r2SCAN": 28.0, "PBEsol": 28.0, "RPBE": 26.2}], "agreement": {"margin": 2.0, "all methods": {"on_each_member's_sign": {"agree": 3, "disagree": 0}, "on_each_pair's_order": {"agree": 0, "disagree": 0, "too_close_to_tell": 3}}, "PBEsol against r2SCAN": {"on_each_member's_sign": {"agree": 3, "disagree": 0}, "on_each_pair's_order": {"agree": 0, "disagree": 0, "too_close_to_tell": 3}, "mean_difference": -1.17, "mean_absolute_difference_as_percent_of_the_mean_size": 4.0, "mean_absolute_difference_in_changes_between_members_as_percent_of_their_mean_size": 100.0}, "RPBE against r2SCAN": {"on_each_member's_sign": {"agree": 3, "disagree": 0}, "on_each_pair's_order": {"agree": 0, "disagree": 0, "too_close_to_tell": 3}, "mean_difference": -1.77, "mean_absolute_difference_as_percent_of_the_mean_size": 6.1, "mean_absolute_difference_in_changes_between_members_as_percent_of_their_mean_size": 100.0}}}]}